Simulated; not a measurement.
{"series": "Wet etching by water, helped by NH₃, with 3 further water molecules: SiF₃ bound to another Si through O", "what_changes": "the group that leaves", "about": "These values are gathered from the members' own records, and the series may have further members that aren't given here. A pair of members is compared in the methods that have both. The methods disagree on it if two put it in opposite orders, each by more than any stated margin, and it's otherwise too close to tell if one is within that margin. Signs are counted likewise. A percentage is null where the mean size is within the margin. Agreement between methods doesn't show that they're right.", "quantities": [{"quantity": "the free-energy barrier at 25 °C, in kJ/mol, as the largest rise from the separate reactants, their complex or an intermediate", "methods_and_checks": ["Each cluster is a free molecule, whose name gives the bond that breaks after a dash, or as atoms 1 and 2 of its SMILES, and one step's rate isn't a film's etch rate. The functionals' values are def2-TZVPD single points by PySCF 2.15.1, in SMD water unless another continuum is named, on B3LYP-D4's structures, which a learned potential proposed, and with B3LYP-D4's vibrations. Any CCSD(T) is Psi4 1.11's DLPNO, with MP2's correction to the basis limit and ωB97M-V's solvation. The separate reactants are the cluster alone, and the etchant with its waters, each at 1 mol/L but for water, which is pure. Every method's barrier is along the path whose top is the lowest found by ωB97M-V, though it may start from a minimum beside that path, and every method's highest free energy is on that same path, which needn't be the lowest by the other methods. These calculations missed their check against measurements. ωB97M-V's barriers are 13 kJ/mol (17%) off on average for molecules in water, and order 49 of 53 clearly different pairs rightly, but its differences are about as far off as the measured ones are large. Against films' etch rates it's 27 kJ/mol (30%) off for Si, Ge and their compounds, and 44 (54%) too low for metals' oxides. It orders only 24 of 35 clear pairs of films rightly, and wrongly makes nitride faster than silica in dilute HF, and Ge slower than Si in H₂O₂.", "Water's own path also runs in such a bath, so a barrier above water's doesn't mean that this etchant slows the step."], "members": [{"member": "SiF₃–OSiH₃", "note": "Associative.", "ωB97M-V": 59.7, "PBE0-D3(BJ)": 57.6, "r²SCAN-D4": 45.1, "LC-ωPBE-D3(BJ)": 53.2, "CCSD(T)": 74.1, "ωB97M-V in C-PCM": 69.2}, {"member": "SiF₃–OSi(OH)₃", "note": "Associative.", "ωB97M-V": 64.8, "PBE0-D3(BJ)": 63.1, "r²SCAN-D4": 58.2, "LC-ωPBE-D3(BJ)": 60.5, "ωB97M-V in C-PCM": 71.8}], "agreement": {"margin": 4.0, "all methods": {"on_each_member's_sign": {"agree": 2, "disagree": 0}, "on_each_pair's_order": {"agree": 0, "disagree": 0, "too_close_to_tell": 1}}, "PBE0-D3(BJ) against ωB97M-V": {"on_each_member's_sign": {"agree": 2, "disagree": 0}, "on_each_pair's_order": {"agree": 1, "disagree": 0}, "mean_difference": -1.9, "mean_absolute_difference_as_percent_of_the_mean_size": 3.1, "mean_absolute_difference_in_changes_between_members_as_percent_of_their_mean_size": 7.8}, "r²SCAN-D4 against ωB97M-V": {"on_each_member's_sign": {"agree": 2, "disagree": 0}, "on_each_pair's_order": {"agree": 1, "disagree": 0}, "mean_difference": -10.6, "mean_absolute_difference_as_percent_of_the_mean_size": 17.0, "mean_absolute_difference_in_changes_between_members_as_percent_of_their_mean_size": 156.9}, "LC-ωPBE-D3(BJ) against ωB97M-V": {"on_each_member's_sign": {"agree": 2, "disagree": 0}, "on_each_pair's_order": {"agree": 1, "disagree": 0}, "mean_difference": -5.4, "mean_absolute_difference_as_percent_of_the_mean_size": 8.7, "mean_absolute_difference_in_changes_between_members_as_percent_of_their_mean_size": 43.1}, "ωB97M-V in C-PCM against ωB97M-V": {"on_each_member's_sign": {"agree": 2, "disagree": 0}, "on_each_pair's_order": {"agree": 0, "disagree": 0, "too_close_to_tell": 1}, "mean_difference": 8.25, "mean_absolute_difference_as_percent_of_the_mean_size": 13.3, "mean_absolute_difference_in_changes_between_members_as_percent_of_their_mean_size": 49.0}}}, {"quantity": "the path's highest free energy above the separate reactants at 25 °C, in kJ/mol", "methods_and_checks": ["Each cluster is a free molecule, whose name gives the bond that breaks after a dash, or as atoms 1 and 2 of its SMILES, and one step's rate isn't a film's etch rate. The functionals' values are def2-TZVPD single points by PySCF 2.15.1, in SMD water unless another continuum is named, on B3LYP-D4's structures, which a learned potential proposed, and with B3LYP-D4's vibrations. Any CCSD(T) is Psi4 1.11's DLPNO, with MP2's correction to the basis limit and ωB97M-V's solvation. The separate reactants are the cluster alone, and the etchant with its waters, each at 1 mol/L but for water, which is pure. Every method's barrier is along the path whose top is the lowest found by ωB97M-V, though it may start from a minimum beside that path, and every method's highest free energy is on that same path, which needn't be the lowest by the other methods. These calculations missed their check against measurements. ωB97M-V's barriers are 13 kJ/mol (17%) off on average for molecules in water, and order 49 of 53 clearly different pairs rightly, but its differences are about as far off as the measured ones are large. Against films' etch rates it's 27 kJ/mol (30%) off for Si, Ge and their compounds, and 44 (54%) too low for metals' oxides. It orders only 24 of 35 clear pairs of films rightly, and wrongly makes nitride faster than silica in dilute HF, and Ge slower than Si in H₂O₂.", "Water's own path also runs in such a bath, so a barrier above water's doesn't mean that this etchant slows the step."], "members": [{"member": "SiF₃–OSiH₃", "ωB97M-V": 28.9, "PBE0-D3(BJ)": 32.2, "r²SCAN-D4": 26.0, "LC-ωPBE-D3(BJ)": 32.4, "CCSD(T)": 47.9, "ωB97M-V in C-PCM": 36.7}, {"member": "SiF₃–OSi(OH)₃", "ωB97M-V": 14.8, "PBE0-D3(BJ)": 14.4, "r²SCAN-D4": 4.0, "LC-ωPBE-D3(BJ)": 13.7, "ωB97M-V in C-PCM": 26.3}], "agreement": {"margin": 4.0, "all methods": {"on_each_member's_sign": {"agree": 1, "disagree": 0, "too_close_to_tell": 1}, "on_each_pair's_order": {"agree": 1, "disagree": 0}}, "PBE0-D3(BJ) against ωB97M-V": {"on_each_member's_sign": {"agree": 2, "disagree": 0}, "on_each_pair's_order": {"agree": 1, "disagree": 0}, "mean_difference": 1.45, "mean_absolute_difference_as_percent_of_the_mean_size": 8.5, "mean_absolute_difference_in_changes_between_members_as_percent_of_their_mean_size": 26.2}, "r²SCAN-D4 against ωB97M-V": {"on_each_member's_sign": {"agree": 1, "disagree": 0, "too_close_to_tell": 1}, "on_each_pair's_order": {"agree": 1, "disagree": 0}, "mean_difference": -6.85, "mean_absolute_difference_as_percent_of_the_mean_size": 31.4, "mean_absolute_difference_in_changes_between_members_as_percent_of_their_mean_size": 56.0}, "LC-ωPBE-D3(BJ) against ωB97M-V": {"on_each_member's_sign": {"agree": 2, "disagree": 0}, "on_each_pair's_order": {"agree": 1, "disagree": 0}, "mean_difference": 1.2, "mean_absolute_difference_as_percent_of_the_mean_size": 10.5, "mean_absolute_difference_in_changes_between_members_as_percent_of_their_mean_size": 32.6}, "ωB97M-V in C-PCM against ωB97M-V": {"on_each_member's_sign": {"agree": 2, "disagree": 0}, "on_each_pair's_order": {"agree": 1, "disagree": 0}, "mean_difference": 9.65, "mean_absolute_difference_as_percent_of_the_mean_size": 44.2, "mean_absolute_difference_in_changes_between_members_as_percent_of_their_mean_size": 26.2}}}]}